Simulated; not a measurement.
{"material": "P6₃/mmc InGaO₃(11-20) on I-42d AgGaS₂(101)", "family": "junctions of semiconductors and insulators", "design": {"substrate": "AgGaS2", "film": "InGaO3", "fit": 1}, "method": "One abrupt interface between two stoichiometric slabs in vacuum, at 0 K, with the film strained to the substrate. Indices are on the axes of each space group's standard setting. Each crystal was relaxed beforehand in r²SCAN+rVV10 in VASP. The learned potential PET-MAD ranked its faces and endings, and with D3 chose the arrangement, and but for magnetic metals and some other magnets set the film's thinning and inner displacements and each slab's far face, which DFT holds as they are. r²SCAN+rVV10 in our DFT code (PAW, 480 eV, dipole correction) relaxed up to 6 Å on each side of the interface, and the same atoms of each slab alone, for up to three pairs of endings. The values are those of the pair with the highest work of separation less the cost of its two cuts, which is the potential's less what the bare slabs gain in DFT. Band edges are those of the unstrained bulk crystals in HSE06, plus any spin–orbit shift from r²SCAN in VASP, lined up by the atoms' potentials in each slab's middle, and followed to the interface along any field there.", "check_against_measurements": {"summary": "The valence offsets were compared with published measurements on 103 pairs, whatever face was measured, and the conduction offsets on 40, many of them derived from measured gaps. They were 0.91 and 0.93 eV off (root mean square). Half of the valence offsets were within 0.38 eV, but 19 missed by over 1 eV, and the worst by 3.9 eV. Sorted afterwards, those with a face that is said to be made neutral by a partly filled plane, or with a warning of a field, did no better than predicting no change, and those with a gap of over 6 eV were about 1.2 eV off. The work and the dipole are unchecked. About a fifth of the library was added after this comparison: most of its magnets, ordered alloys and semimetals, every crystal of over 24 atoms, and those with Pr, Nd or a noble gas.", "properties": {"valence offset": {"bar": "missed, with a mean error in a change of 0.92 eV, against a bar of 0.35 and 1.76 for predicting no change", "least_change_taken_as_resolved": "0.95 eV"}, "conduction offset": {"bar": "missed, with a mean error in a change of 0.70 eV, against a bar of 0.35 and 1.42 for predicting no change", "least_change_taken_as_resolved": "0.95 eV"}}}, "known_limit": "Our DFT code often warns that a k-mesh, which is shifted off Γ, lacks the crystal's symmetry. For 107 bulk crystals with that warning, the HSE06 gaps were within 0.1 eV of VASP's. Its effect on the slabs is untested.", "warnings": ["Nothing tests how far the two crystals would react in time, or whether this interface could be grown. Other faces, endings or oxygen contents can give very different values."], "caution": "Some of these results are doubtful; see the notes after them.", "substrate": {"formula": "AgGaS2", "space_group": "I-42d", "lattice_lengths_A": [5.735, 5.735, 10.313], "face": "(101)", "cells_in_the_ending": 1, "outer_planes_before_relaxing": "S, Ga at 0.4 Å, S at 1.1 Å, Ga at 1.7 Å", "on_the_relaxed_bare_face": "each element's outermost atom lies at a depth of 0.0 Å for S, 1.0 Å for Ga and 2.8 Å for Ag", "hse06_gap_eV": 2.27, "r2scan_rvv10_gap_without_spin_orbit_coupling_eV": 1.56, "spin_orbit_coupling_included": true, "bare_ionisation_energy_eV": 6.58, "bare_electron_affinity_eV": 4.31}, "film": {"formula": "InGaO3", "space_group": "P6_3/mmc", "lattice_lengths_A": [3.322, 3.322, 12.027], "face": "(11-20)", "cells_in_the_ending": 1, "outer_planes_before_relaxing": "In₂Ga₂O₆, In₂Ga₂O₆ at 1.7 Å", "on_the_relaxed_bare_face": "each element's outermost atom lies at a depth of 0.0 Å for O, 0.2 Å for In and 0.3 Å for Ga", "note": "The lattice lengths are the unstrained crystal's, and the bare levels the strained film's.", "hse06_gap_eV": 3.3, "r2scan_rvv10_gap_without_spin_orbit_coupling_eV": 2.19, "spin_orbit_coupling_included": true, "bare_ionisation_energy_eV": 7.21, "bare_electron_affinity_eV": 3.92}, "fit": "1 cell of InGaO₃(11-20) on 2 of AgGaS₂(101), with [1-100] along [010], in 67.7 Å² and 190 atoms; the film is strained by −0.3% and −1.9% in the plane and +1.3% along its normal", "values": {"valence_offset_eV": -1.99, "conduction_offset_eV": -0.96, "work_of_separation_J_per_m2": 1.06, "shortest_distance_across_A": 1.79, "interface_dipole_eV": -1.36, "alignment": "staggered (type II), with the lower conduction edge in InGaO₃ and the higher valence edge in AgGaS₂"}, "standard_errors": {}, "definitions": {"valence_offset_eV": "The film's valence edge less the substrate's.", "conduction_offset_eV": "The film's conduction edge less the substrate's.", "work_of_separation_J_per_m2": "The energy to part the interface into two relaxed slabs, with the film still strained.", "shortest_distance_across_A": "The shortest distance between an atom of the substrate and one of the film.", "interface_dipole_eV": "How far joining raises the film's levels against the substrate's, from where a common vacuum level puts them."}, "search": ["the learned potential PET-MAD, with D3's dispersion, relaxed 32 placings of 2 pairs of endings, and has a work of separation of 1.04 J/m² for this one", "AgGaS₂ ends, before relaxing and in one cell of its face, in S, Ga at 0.4 Å, S at 1.1 Å, Ga at 1.7 Å", "InGaO₃ ends, before relaxing and in one cell of its face, in In₂Ga₂O₆, In₂Ga₂O₆ at 1.7 Å"], "other_endings": ["in the same DFT with AgGaS₂ ending in Ag, S at 0.6 Å, Ag at 1.3 Å, S at 2.1 Å, which ranks 0.40 J/m² behind: valence offset −1.44 eV, conduction offset −0.41 eV, dipole −0.44 eV and work of separation 0.66 J/m², with a bare ionisation energy of 6.22 eV for AgGaS₂ and O–Ag nearest across (its joined cell's furthest atom, of Ag, moved 1.15 Å)"], "bonding": "shortest distance across 1.79 Å (O–Ga, the film's atom first); contacts within 1.17 times their covalent radii and 0.7 Å of both atoms' shortest: O–Ga 3.0 per nm² at 1.79–1.92 Å, In–S 4.4 per nm² at 2.55–2.81 Å", "structure": {"cell_A": [[5.735, 0.0, 0.0], [0.0, 11.8, 0.0], [0.0, 0.0, 56.0]], "symbols": "Ag S Ag S Ga S Ga S Ag S Ag S Ga S Ga S Ag S Ag S Ga S Ga S Ag S Ag S Ga S Ga S Ag S Ag S Ga S Ga S Ag S Ag S Ga S Ga S Ag S Ag S Ga S Ga S Ag S Ag S Ga S Ga S Ag S Ag S Ga S Ga S Ag S Ag S Ga S Ga S In In Ga Ga O O O O O O In In Ga Ga O O O O O O In In Ga Ga O O O O O O In In Ga Ga O O O O O O In In Ga Ga O O O O O O In In Ga Ga O O O O O O In In Ga Ga O O O O O O In In Ga Ga O O O O O O In In Ga Ga O O O O O O In In Ga Ga O O O O O O In In Ga Ga O O O O O O", "substrate_atoms": 80, "positions_from_the_learned_potential_A": [[2.69, 4.28, 7.26], [0.87, 5.69, 6.8], [5.45, 1.11, 8.05], [4.42, 3.37, 8.58], [0.08, 5.21, 8.84], [1.68, 1.09, 9.57], [2.86, 2.94, 10.22], [1.43, 4.65, 10.64], [0.02, 0.66, 11.44], [4.08, 2.48, 12.08], [5.73, 4.3, 12.71], [1.43, 0.33, 13.53], [2.87, 2.05, 13.96], [1.65, 3.87, 14.59], [2.87, 5.69, 15.22], [4.3, 1.51, 15.65], [5.73, 3.44, 16.47], [4.08, 5.26, 17.1], [2.87, 1.19, 17.72], [1.43, 3.12, 18.54], [2.87, 4.83, 18.98], [4.52, 0.76, 19.6], [5.73, 2.58, 20.23], [4.3, 4.3, 20.66], [2.87, 0.33, 21.48], [1.22, 2.15, 22.11], [2.87, 3.97, 22.73], [4.3, 0.0, 23.55], [5.73, 1.72, 23.99], [4.52, 3.54, 24.61], [5.73, 5.37, 25.24], [1.5, 1.25, 25.66], [3.09, 3.09, 26.75], [1.2, 4.83, 27.1], [0.23, 0.75, 27.77], [4.56, 2.64, 28.81], [0.09, 4.52, 29.1], [1.71, 0.4, 29.8], [2.86, 2.28, 30.32], [1.79, 4.22, 30.59], [5.55, 10.18, 7.26], [3.74, 11.59, 6.8], [2.59, 7.01, 8.05], [1.55, 9.27, 8.58], [2.95, 11.11, 8.84], [4.55, 6.99, 9.57], [5.73, 8.84, 10.22], [4.29, 10.55, 10.64], [2.89, 6.56, 11.44], [1.22, 8.38, 12.08], [2.87, 10.2, 12.71], [4.3, 6.23, 13.53], [5.73, 7.95, 13.96], [4.52, 9.77, 14.59], [5.73, 11.59, 15.22], [1.43, 7.41, 15.65], [2.87, 9.34, 16.47], [1.22, 11.16, 17.1], [5.73, 7.09, 17.72], [4.3, 9.02, 18.54], [5.73, 10.73, 18.98], [1.65, 6.66, 19.6], [2.87, 8.48, 20.23], [1.43, 10.2, 20.66], [5.73, 6.23, 21.48], [4.08, 8.05, 22.11], [5.73, 9.87, 22.73], [1.43, 5.9, 23.55], [2.87, 7.62, 23.99], [1.65, 9.44, 24.61], [2.87, 11.27, 25.24], [4.32, 7.1, 25.67], [5.68, 9.08, 26.48], [4.09, 10.92, 27.08], [2.82, 6.66, 27.67], [1.47, 8.64, 28.44], [2.83, 10.42, 28.93], [4.37, 6.2, 29.61], [5.66, 8.03, 30.05], [4.57, 10.02, 30.3], [3.61, 10.71, 48.99], [3.54, 4.81, 48.99], [2.01, 8.07, 48.91], [5.15, 2.17, 48.91], [3.83, 8.44, 49.08], [3.33, 2.54, 49.08], [1.66, 9.93, 49.2], [5.2, 0.3, 49.17], [5.49, 4.03, 49.19], [1.95, 6.2, 49.17], [0.72, 11.15, 47.55], [0.7, 5.25, 47.55], [4.66, 8.09, 47.43], [2.49, 2.19, 47.43], [0.82, 7.98, 47.42], [0.59, 2.08, 47.42], [4.68, 10.04, 47.26], [2.64, 0.25, 47.53], [2.47, 4.14, 47.26], [4.52, 6.15, 47.53], [3.59, 11.12, 45.74], [3.56, 5.22, 45.74], [1.72, 8.12, 45.72], [5.44, 2.22, 45.72], [3.64, 8.04, 45.78], [3.51, 2.14, 45.78], [1.7, 10.05, 45.8], [5.51, 0.29, 45.73], [5.45, 4.15, 45.8], [1.64, 6.19, 45.73], [0.71, 11.06, 44.08], [0.71, 5.16, 44.08], [4.54, 8.11, 44.08], [2.61, 2.21, 44.08], [0.73, 8.11, 44.08], [0.69, 2.21, 44.08], [4.53, 10.05, 44.08], [2.63, 0.27, 44.08], [2.62, 4.15, 44.08], [4.52, 6.17, 44.08], [3.58, 11.06, 42.4], [3.57, 5.16, 42.4], [1.67, 8.11, 42.4], [5.48, 2.21, 42.4], [3.59, 8.11, 42.4], [3.56, 2.21, 42.4], [1.66, 10.05, 42.4], [5.49, 0.27, 42.4], [5.49, 4.15, 42.4], [1.66, 6.17, 42.4], [0.71, 11.06, 40.72], [0.71, 5.16, 40.72], [4.54, 8.11, 40.72], [2.61, 2.21, 40.72], [0.73, 8.11, 40.71], [0.69, 2.21, 40.72], [4.53, 10.05, 40.72], [2.63, 0.27, 40.72], [2.62, 4.15, 40.72], [4.52, 6.17, 40.72], [3.58, 11.06, 39.03], [3.57, 5.16, 39.03], [1.67, 8.11, 39.03], [5.48, 2.21, 39.03], [3.59, 8.11, 39.03], [3.56, 2.21, 39.03], [1.66, 10.05, 39.03], [5.49, 0.27, 39.03], [5.49, 4.15, 39.03], [1.66, 6.17, 39.03], [0.71, 11.06, 37.35], [0.71, 5.16, 37.35], [4.54, 8.11, 37.35], [2.61, 2.21, 37.35], [0.73, 8.11, 37.35], [0.69, 2.21, 37.35], [4.53, 10.05, 37.35], [2.63, 0.27, 37.35], [2.62, 4.15, 37.35], [4.52, 6.17, 37.35], [3.56, 11.02, 35.66], [3.56, 5.16, 35.67], [1.67, 8.08, 35.71], [5.42, 2.18, 35.74], [3.58, 8.09, 35.68], [3.49, 2.3, 35.6], [1.65, 10.05, 35.67], [5.45, 0.28, 35.64], [5.42, 4.1, 35.78], [1.65, 6.11, 35.61], [0.69, 11.04, 33.94], [0.65, 4.86, 34.04], [4.55, 8.04, 34.02], [2.54, 2.25, 33.93], [0.71, 8.15, 34.11], [0.67, 2.42, 34.08], [4.49, 9.99, 33.91], [2.58, 0.33, 34.03], [2.63, 4.25, 33.75], [4.7, 6.1, 34.08], [3.58, 11.19, 32.35], [3.69, 5.49, 32.22], [1.69, 8.33, 32.52], [5.24, 2.24, 32.53], [3.36, 7.58, 32.6], [3.35, 1.99, 32.14], [1.76, 10.13, 32.33], [5.44, 0.45, 32.45], [5.22, 4.06, 32.35], [0.68, 7.28, 31.49]], "relaxed_positions_A": [[2.69, 4.28, 7.26], [0.87, 5.69, 6.8], [5.45, 1.11, 8.05], [4.42, 3.37, 8.58], [0.08, 5.21, 8.84], [1.68, 1.09, 9.57], [2.86, 2.94, 10.22], [1.43, 4.65, 10.64], [0.02, 0.66, 11.44], [4.08, 2.48, 12.08], [5.73, 4.3, 12.71], [1.43, 0.33, 13.53], [2.87, 2.05, 13.96], [1.65, 3.87, 14.59], [2.87, 5.69, 15.22], [4.3, 1.51, 15.65], [5.73, 3.44, 16.47], [4.08, 5.26, 17.1], [2.87, 1.19, 17.72], [1.43, 3.12, 18.54], [2.87, 4.83, 18.98], [4.52, 0.76, 19.6], [5.73, 2.58, 20.23], [4.3, 4.3, 20.66], [2.87, 0.33, 21.48], [1.22, 2.15, 22.11], [2.87, 3.97, 22.73], [4.3, 0.0, 23.55], [5.73, 1.72, 23.99], [4.52, 3.54, 24.61], [5.73, 5.37, 25.24], [1.49, 1.24, 25.67], [3.12, 3.06, 26.73], [1.2, 4.8, 27.11], [0.25, 0.72, 27.79], [4.56, 2.61, 28.81], [0.09, 4.51, 29.08], [1.73, 0.37, 29.86], [2.87, 2.27, 30.31], [1.76, 4.19, 30.61], [5.55, 10.18, 7.26], [3.74, 11.59, 6.8], [2.59, 7.01, 8.05], [1.55, 9.27, 8.58], [2.95, 11.11, 8.84], [4.55, 6.99, 9.57], [5.73, 8.84, 10.22], [4.29, 10.55, 10.64], [2.89, 6.56, 11.44], [1.22, 8.38, 12.08], [2.87, 10.2, 12.71], [4.3, 6.23, 13.53], [5.73, 7.95, 13.96], [4.52, 9.77, 14.59], [5.73, 11.59, 15.22], [1.43, 7.41, 15.65], [2.87, 9.34, 16.47], [1.22, 11.16, 17.1], [5.73, 7.09, 17.72], [4.3, 9.02, 18.54], [5.73, 10.73, 18.98], [1.65, 6.66, 19.6], [2.87, 8.48, 20.23], [1.43, 10.2, 20.66], [5.73, 6.23, 21.48], [4.08, 8.05, 22.11], [5.73, 9.87, 22.73], [1.43, 5.9, 23.55], [2.87, 7.62, 23.99], [1.65, 9.44, 24.61], [2.87, 11.27, 25.24], [4.32, 7.1, 25.67], [5.7, 9.09, 26.49], [4.08, 10.91, 27.09], [2.83, 6.63, 27.64], [1.48, 8.62, 28.46], [2.83, 10.4, 28.93], [4.36, 6.18, 29.61], [5.67, 8.0, 30.05], [4.57, 10.0, 30.31], [3.61, 10.71, 48.99], [3.54, 4.82, 48.99], [2.0, 8.08, 48.9], [5.14, 2.18, 48.9], [3.82, 8.44, 49.07], [3.32, 2.54, 49.07], [1.66, 9.93, 49.19], [5.2, 0.31, 49.17], [5.49, 4.03, 49.19], [1.95, 6.21, 49.17], [0.71, 11.15, 47.54], [0.7, 5.25, 47.54], [4.66, 8.1, 47.42], [2.49, 2.2, 47.42], [0.82, 7.99, 47.42], [0.59, 2.09, 47.42], [4.68, 10.04, 47.25], [2.63, 0.25, 47.52], [2.47, 4.15, 47.25], [4.51, 6.15, 47.52], [3.59, 11.12, 45.73], [3.56, 5.22, 45.73], [1.71, 8.13, 45.72], [5.44, 2.23, 45.72], [3.64, 8.04, 45.77], [3.51, 2.14, 45.77], [1.7, 10.05, 45.79], [5.51, 0.3, 45.72], [5.45, 4.15, 45.79], [1.64, 6.2, 45.72], [0.71, 11.07, 44.07], [0.7, 5.16, 44.07], [4.54, 8.12, 44.07], [2.61, 2.21, 44.07], [0.72, 8.12, 44.07], [0.69, 2.22, 44.07], [4.53, 10.05, 44.07], [2.62, 0.28, 44.07], [2.62, 4.15, 44.07], [4.52, 6.18, 44.07], [3.58, 11.07, 42.39], [3.57, 5.16, 42.39], [1.67, 8.12, 42.39], [5.48, 2.21, 42.39], [3.59, 8.12, 42.39], [3.56, 2.22, 42.39], [1.66, 10.05, 42.39], [5.49, 0.28, 42.39], [5.49, 4.15, 42.39], [1.66, 6.18, 42.39], [0.71, 11.07, 40.71], [0.7, 5.16, 40.71], [4.54, 8.12, 40.71], [2.61, 2.21, 40.71], [0.72, 8.12, 40.71], [0.69, 2.22, 40.71], [4.53, 10.05, 40.71], [2.62, 0.28, 40.71], [2.62, 4.15, 40.71], [4.52, 6.18, 40.71], [3.58, 11.07, 39.03], [3.57, 5.16, 39.03], [1.67, 8.12, 39.02], [5.48, 2.21, 39.02], [3.59, 8.12, 39.02], [3.56, 2.22, 39.02], [1.66, 10.05, 39.03], [5.49, 0.28, 39.03], [5.49, 4.15, 39.03], [1.66, 6.18, 39.02], [0.71, 11.07, 37.34], [0.7, 5.16, 37.34], [4.54, 8.12, 37.34], [2.61, 2.21, 37.34], [0.72, 8.12, 37.34], [0.69, 2.22, 37.34], [4.53, 10.05, 37.34], [2.62, 0.28, 37.34], [2.62, 4.15, 37.34], [4.52, 6.18, 37.34], [3.56, 11.02, 35.64], [3.56, 5.16, 35.65], [1.67, 8.09, 35.7], [5.42, 2.19, 35.73], [3.58, 8.1, 35.68], [3.49, 2.31, 35.6], [1.65, 10.06, 35.68], [5.45, 0.29, 35.64], [5.43, 4.1, 35.78], [1.65, 6.13, 35.62], [0.68, 11.04, 33.94], [0.65, 4.88, 34.02], [4.54, 8.04, 34.01], [2.54, 2.25, 33.92], [0.7, 8.17, 34.12], [0.67, 2.42, 34.08], [4.47, 10.0, 33.9], [2.57, 0.34, 34.03], [2.63, 4.26, 33.76], [4.7, 6.11, 34.08], [3.56, 11.21, 32.32], [3.69, 5.49, 32.19], [1.68, 8.32, 32.52], [5.24, 2.25, 32.52], [3.34, 7.57, 32.6], [3.35, 2.0, 32.15], [1.76, 10.12, 32.35], [5.43, 0.45, 32.46], [5.21, 4.06, 32.36], [0.65, 7.26, 31.52]], "largest_force_eV_per_A": 0.063}, "notes_on_the_results": {"warnings": ["The joined cell has rearranged, moving an atom of O in InGaO₃ by 1.7 Å, and another search could end elsewhere.", "The crystals have begun to react or mix, and the values include that. These atoms have lost at least half of their shortest bonds to their own crystal, and are bonded to the other: 1 O of InGaO₃ (from In to Ga)."]}, "run_times": ["structure search with the learned potential PET-MAD and D3 (190 atoms): 635 s on 16 vCPUs (AMD EPYC).", "r²SCAN+rVV10 potentials and edges of a bulk crystal in our DFT code, 2 runs (8 to 10 atoms): 6 s each on 16 vCPUs (AMD EPYC).", "HSE06 band edges of a bulk crystal in our DFT code, 2 runs (8 to 10 atoms): 8 to 11 s each on 16 vCPUs (AMD EPYC).", "r²SCAN+rVV10 relaxation of a slab in our DFT code, 5 runs (80 to 190 atoms): 64 to 855 s each on 16 vCPUs (AMD EPYC, Intel Xeon).", "r²SCAN+rVV10 single point of a slab in our DFT code, 5 runs (80 to 190 atoms): 52 to 415 s each on 16 vCPUs (AMD EPYC, Intel Xeon)."]}